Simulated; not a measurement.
{"formula": "Y2Pt6P", "space_group": "R-3m", "property": "orbital make-up of the electronic states", "method": {"name": "r²SCAN, with Löwdin's projections of the states", "program": "our DFT code", "known_error": "In our tests on 61 crystals, our DFT code and VASP agreed within 0.05 eV on a centre and 1 point on a share nine times in ten, but another choice of orbitals often changes a share by 10 to 60% of itself, and typically moves a centre by 0.1 eV, or by 0.3 for an early metal's d and 0.7 for a metal's p."}, "notes": ["Our DFT code projects the states on free atoms' orbitals, made orthogonal by Löwdin's method, and our own script averages over energy, so counts and shares are approximate.", "A shell's centre is the mean energy of the middle 80% of its filled states, over all its element's atoms, and its marks are the means around their 10% and 90% points. Its count includes its share of the bonds, so a formally empty shell has one too.", "Energies are from the Fermi level, and states are counted down to −12 eV, or −17 for Y 4d and P 3p. A shell may have gaps between its marks, so its centre is a mean and needn't be a level. Weight in a distant band can pull a mark far out, and the centre too.", "Densities of states are of both spins, and are converged to about 5%, except beside narrow peaks and in dips. Those at the Fermi level are averaged over about 0.1 eV, so beside a steep edge they take in its tail.", "The rest of the states lies in shells that aren't named, such as most elements' outer s, or in no orbital, as between the atoms. Most metals' empty p shells aren't projected on, so their neighbours' counts and shares take in part of that weight.", "The d shell of Y is wide enough to take in part of the neighbours' states, so its weight in the filled states and at the Fermi level can be too high.", "These states are calculated without spin–orbit coupling, which would split Pt 5d."], "structure": {"cell": {"a": 5.631, "c": 17.12}, "sites": [["Y", "6c", 0, 0, 0.2793], ["Pt", "18h", 0.1664, 0.8336, 0.5665], ["P", "3a", 0, 0, 0]], "relaxed_in": "r²SCAN", "starting_structure": "a guess, made by putting other elements into another crystal's structure, and relaxing or resizing it with learned potentials"}, "values": {"filled_shells": {"Y 4d": {"electrons_per_atom": 2.0, "centre_eV": -3.51, "lower_mark_eV": -6.6, "upper_mark_eV": -0.6}, "Pt 5d": {"electrons_per_atom": 8.9, "centre_eV": -3.76, "lower_mark_eV": -5.9, "upper_mark_eV": -1.8}, "P 3p": {"electrons_per_atom": 3.4, "centre_eV": -6.25, "lower_mark_eV": -8.4, "upper_mark_eV": -2.0}}, "states_at_the_fermi_level_per_eV_per_atom": 0.28, "mean_states_per_eV_per_atom_in_ranges_from_the_fermi_level": {"−1.5 to 0 eV": 0.4, "−0.3 to 0 eV": 0.3, "0 to 0.3 eV": 0.3, "0 to 1.5 eV": 0.4}, "shares_at_the_fermi_level_percent": {"Pt 5d": 37, "Y 4d": 22, "P 3p": 8, "the rest": 33}, "states_at_the_fermi_level_per_eV_per_atom_of_its_element": {"Y 4d": 0.28, "Pt 5d": 0.16, "P 3p": 0.2}}, "ground_state": {"method": "r²SCAN", "program": "our DFT code", "energy_above_hull_meV_per_atom": 0, "magnetic_order": "none"}, "notes_on_the_results": {"notes": ["Within 1.5 eV of the Fermi level the density of states, per eV and atom and averaged over about 0.1 eV, is highest (0.76) at the lower end of that range. Within 1.5 eV of the Fermi level it is lowest (0.27) at +0.10 eV."]}, "run_times": {"this_property": ["Our DFT code, r²SCAN single point with density of states (9 atoms, 8×8×8 k-mesh, 14×14×14 k-mesh for the density of states): 22 s on 16 vCPUs (AMD EPYC)."]}}